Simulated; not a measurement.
{"series": "Adsorption of butyl compounds, BuX, on α-cristobalite SiO₂(101) with 2.4 OSiMe₃ and 2.4 OH per nm²", "what_changes": "the head group X", "about": "These values are gathered from the members' own records, and the series may have further members that aren't given here. A pair of members is compared in the methods that have both. The methods disagree on it if two put it in opposite orders, each by more than any stated margin, and it's otherwise too close to tell if one is within that margin. Signs are counted likewise. A percentage is null where the mean size is within the margin. Agreement between methods doesn't show that they're right.", "quantities": [{"quantity": "adsorption energy, in eV", "methods_and_checks": ["Plane-wave PAW DFT, with one adsorbate in a periodic slab's cell. A learned potential proposed the poses, r²SCAN+rVV10 relaxed the best, and the other functionals took its lowest structure, which they relaxed again on metals and left as it was elsewhere, so another form may be lower in them. Each value is for the lowest structure found in which the adsorbate stays whole, counted from the clean slab and the free adsorbate, and is negative for binding. A member that reacted in every start, or in effect in its lowest structure, is missing. Reactions weren't searched for and no barrier was calculated, so a member with no remark on a lower product may be only metastable too. Members can also differ in their cell, as each one's coverage shows, and unlike surfaces in their slab's thickness and in how fully they're ended."], "members": [{"member": "BuNH2", "note": "0.6 per nm²; hydrogen-bonded, reaching below the outermost atoms; its class is unchecked against measurements", "r²SCAN+rVV10": -0.95, "rev-vdW-DF2": -0.89, "RPBE-D3": -0.87, "HSE06-D3": -0.93, "ωB97M-V": -0.94}, {"member": "BuOH", "note": "0.6 per nm²; hydrogen-bonded, reaching below the outermost atoms; its class is unchecked against measurements", "r²SCAN+rVV10": -0.9, "rev-vdW-DF2": -0.81, "RPBE-D3": -0.74, "HSE06-D3": -0.85, "ωB97M-V": -0.92}, {"member": "BuSH", "note": "0.6 per nm²; hydrogen-bonded, reaching below the outermost atoms; its class is unchecked against measurements; its own record has a doubt", "r²SCAN+rVV10": -0.59, "rev-vdW-DF2": -0.54, "RPBE-D3": -0.55, "HSE06-D3": -0.63, "ωB97M-V": -0.64}, {"member": "BuPO3H2", "note": "0.6 per nm²; hydrogen-bonded, reaching below the outermost atoms; its class is unchecked against measurements; its own record has a doubt", "r²SCAN+rVV10": -1.28, "rev-vdW-DF2": -1.2, "RPBE-D3": -1.08, "HSE06-D3": -1.3, "ωB97M-V": -1.32}], "agreement": {"margin": 0.05, "all methods": {"on_each_member's_sign": {"agree": 4, "disagree": 0}, "on_each_pair's_order": {"agree": 5, "disagree": 0, "too_close_to_tell": 1}}, "rev-vdW-DF2 against r²SCAN+rVV10": {"on_each_member's_sign": {"agree": 4, "disagree": 0}, "on_each_pair's_order": {"agree": 5, "disagree": 0, "too_close_to_tell": 1}, "mean_difference": 0.07, "mean_absolute_difference_as_percent_of_the_mean_size": 7.5, "mean_absolute_difference_in_changes_between_members_as_percent_of_their_mean_size": 6.6}, "RPBE-D3 against r²SCAN+rVV10": {"on_each_member's_sign": {"agree": 4, "disagree": 0}, "on_each_pair's_order": {"agree": 5, "disagree": 0, "too_close_to_tell": 1}, "mean_difference": 0.12, "mean_absolute_difference_as_percent_of_the_mean_size": 12.9, "mean_absolute_difference_in_changes_between_members_as_percent_of_their_mean_size": 26.4}, "HSE06-D3 against r²SCAN+rVV10": {"on_each_member's_sign": {"agree": 4, "disagree": 0}, "on_each_pair's_order": {"agree": 5, "disagree": 0, "too_close_to_tell": 1}, "mean_difference": 0.0025, "mean_absolute_difference_as_percent_of_the_mean_size": 3.5, "mean_absolute_difference_in_changes_between_members_as_percent_of_their_mean_size": 14.6}, "ωB97M-V against r²SCAN+rVV10": {"on_each_member's_sign": {"agree": 4, "disagree": 0}, "on_each_pair's_order": {"agree": 5, "disagree": 0, "too_close_to_tell": 1}, "mean_difference": -0.025, "mean_absolute_difference_as_percent_of_the_mean_size": 3.2, "mean_absolute_difference_in_changes_between_members_as_percent_of_their_mean_size": 9.4}}}]}